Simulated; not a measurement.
{"material": "P6₃/mmc Ta₂AlC(0001) on Pnma SrSnO₃(001)", "family": "metals on semiconductors and insulators", "design": {"substrate": "SrSnO3", "film": "Ta2AlC", "fit": 1}, "method": "One abrupt interface between two stoichiometric slabs in vacuum, at 0 K, with the film strained to the substrate. Indices are on the axes of each space group's standard setting. Each crystal was relaxed beforehand in r²SCAN+rVV10 in VASP. The learned potential PET-MAD ranked its faces and endings, and with D3 chose the arrangement, and but for magnetic metals and some other magnets set the film's thinning and inner displacements and each slab's far face, which DFT holds as they are. r²SCAN+rVV10 in our DFT code (PAW, 480 eV, dipole correction) relaxed up to 6 Å on each side of the interface, and the same atoms of each slab alone, for up to three pairs of endings. The values are those of the pair with the highest work of separation less the cost of its two cuts, which is the potential's less what the bare slabs gain in DFT. Band edges are those of the unstrained bulk crystals in HSE06, plus any spin–orbit shift from r²SCAN in VASP, lined up by the atoms' potentials in each slab's middle, and followed to the interface along any field there.", "check_against_measurements": {"summary": "The barriers were compared with published measurements on 249 pairs, whatever face was measured and with a pair's two barriers related by its measured gap, and were 0.45 eV off for electrons and 0.53 for holes (root mean square), with the largest misses on wide gaps. Their differences between two substrates under one metal beat predicting none, though for electrons only narrowly without the gaps of over 5 eV, but those between two metals on one substrate didn't: they were 0.44 eV off against 0.38, though 70% of those measured at 0.2 eV or more had the right sign. The works were compared with those of 62 pairs, mostly from liquid drops on ceramics or glass and then raised by 28% (the median by which the solid metals' calculated surface energies exceed their liquids' measured surface tensions), and were 0.76 J/m² too high on average, most of all on nitrides, SiC and diamond, and their differences were worse than predicting none (1.04 against 0.54 J/m²). The dipole is unchecked. Where two metals' barriers were calculated to differ by 0.65 eV or more, the measured difference was typically a third of that, so a ranking of metals is the calculation's, and may not hold in real contacts. The 25 electron barriers that were calculated at 0.6 eV or less, with 1.5 eV or more for holes, were 0.5 eV too low on average. About a fifth of the library was added after this comparison: most of its magnets, ordered alloys and semimetals, every crystal of over 24 atoms, and those with Pr, Nd or a noble gas. Eleven electron barriers with those metals, seven of them Cr's, were then 0.77 eV off, or 0.43 without Cr on BN, which was 2.2 eV too low. Three more were stopped unfinished.", "properties": {"electron barrier": {"bar": "missed, with an error in a change of substrate of 0.63 eV, against a bar of 0.40 and 1.31 for predicting no change", "least_change_taken_as_resolved": "0.65 eV"}, "hole barrier": {"bar": "missed, with an error in a change of substrate of 0.80 eV, against a bar of 0.40 and 1.71 for predicting no change", "least_change_taken_as_resolved": "0.8 eV"}}, "failed": {"a barrier's change between two metals on one substrate": "an error of 0.44 eV, against a bar of 0.40 and 0.38 for predicting no change", "work of separation": "an error in a change of 1.04 J/m², against a bar of 0.45 and 0.54 for predicting no change"}}, "known_limit": "Against measurements of liquid metals on crystals with a gap, this method's works of separation did worse than predicting no change. They are those of ideal, clean faces, and can be many times the measured ones, above all on diamond, SiC and nitrides.", "warnings": ["Nothing tests how far the two crystals would react in time, or whether this interface could be grown. Other faces, endings or oxygen contents can give very different values."], "caution": "Some of these results are doubtful; see the notes after them.", "substrate": {"formula": "SrSnO3", "space_group": "Pnma", "lattice_lengths_A": [5.719, 8.081, 5.718], "face": "(001)", "cells_in_the_ending": 1, "outer_planes_before_relaxing": "O₂, O at 0.9 Å, Sr₂Sn₂ at 1.2 Å, O at 1.6 Å", "on_the_relaxed_bare_face": "each element's outermost atom lies at a depth of 0.0 Å for O, 0.7 Å for Sr and 1.1 Å for Sn", "hse06_gap_eV": 3.57, "r2scan_rvv10_gap_without_spin_orbit_coupling_eV": 2.65, "spin_orbit_coupling_included": true, "bare_ionisation_energy_eV": 7.52, "bare_electron_affinity_eV": 3.95}, "film": {"formula": "Ta2AlC", "space_group": "P6_3/mmc", "lattice_lengths_A": [3.068, 3.068, 13.912], "face": "(0001)", "cells_in_the_ending": 1, "outer_planes_before_relaxing": "Ta, C at 1.3 Å, Ta at 2.5 Å", "on_the_relaxed_bare_face": "each element's outermost atom lies at a depth of 0.0 Å for Ta, 1.2 Å for C and 4.6 Å for Al", "note": "The lattice lengths are the unstrained crystal's, and the bare levels the strained film's.", "bare_work_function_eV": 5.05}, "fit": "11 cells of Ta₂AlC(0001) on 2 of SrSnO₃(001), with [5-4-10] along [010], in 92.4 Å² and 228 atoms; the film is strained by +4.9% and −1.7% in the plane and −1.1% along its normal", "values": {"electron_barrier_eV": 0.05, "hole_barrier_eV": 3.52, "work_of_separation_J_per_m2": 3.95, "shortest_distance_across_A": 2.06, "interface_dipole_eV": 1.05}, "standard_errors": {"electron_barrier_eV": 0.2, "hole_barrier_eV": 0.2, "interface_dipole_eV": 0.2}, "definitions": {"electron_barrier_eV": "The substrate's conduction edge less the Fermi level.", "hole_barrier_eV": "The Fermi level less the substrate's valence edge.", "work_of_separation_J_per_m2": "The energy to part the interface into two relaxed slabs, with the film still strained.", "shortest_distance_across_A": "The shortest distance between an atom of the substrate and one of the film.", "interface_dipole_eV": "How far joining raises the film's levels against the substrate's, from where a common vacuum level puts them.", "standard_errors": "Rough allowances for tied endings, a field in a slab, charge in r²SCAN's bands or a semimetal's gap on the k-mesh. They aren't statistical, and leave out the method's own error."}, "search": ["the learned potential PET-MAD, with D3's dispersion, relaxed 96 placings of 4 pairs of endings, and has a work of separation of 4.29 J/m² for this one", "SrSnO₃ ends, before relaxing and in one cell of its face, in O₂, O at 0.9 Å, Sr₂Sn₂ at 1.2 Å, O at 1.6 Å", "Ta₂AlC ends, before relaxing and in one cell of its face, in Ta, C at 1.3 Å, Ta at 2.5 Å"], "other_endings": ["in the same DFT with SrSnO₃ ending in O, O at 0.4 Å, O at 1.2 Å, Sr₂Sn₂ at 1.6 Å (the cut goes through a plane of O₂, and leaves it partly filled, with O), which ranks 0.25 J/m² behind: electron barrier −0.09 eV, hole barrier 3.67 eV, dipole +0.78 eV and work of separation 3.85 J/m², with a bare ionisation energy of 7.94 eV for SrSnO₃ and Ta–O nearest across (its joined cell's furthest atom, of O, moved 1.88 Å; less sure, for charge in r²SCAN's own bands, a negative barrier, a rearranged joined cell and the start of a reaction or of mixing)", "in the same DFT with Ta₂AlC ending in Al, Ta at 2.2 Å, which ranks 1.06 J/m² behind: electron barrier −0.03 eV, hole barrier 3.61 eV, dipole +0.46 eV and work of separation 2.99 J/m², with a bare work function of 4.37 eV for Ta₂AlC and Al–O nearest across (its joined cell's furthest atom, of O, moved 1.39 Å; less sure, for charge in r²SCAN's own bands, a negative barrier, a rearranged joined cell and the start of a reaction or of mixing)"], "bonding": "shortest distance across 2.06 Å (Ta–O, the film's atom first); contacts within 1.17 times their covalent radii and 0.7 Å of both atoms' shortest: Ta–O 19.5 per nm² at 2.06–2.48 Å, Ta–Sn 3.2 per nm² at 2.79–2.92 Å", "structure": {"cell_A": [[0.0, 8.081, 0.0], [-11.438, 0.0, 0.0], [0.0, 0.0, 46.08]], "symbols": "O O O Sr Sn Sn Sr O O O O O O Sr Sn Sn Sr O O O O O O Sr Sn Sn Sr O O O O O O Sr Sn Sn Sr O O O O O O Sr Sn Sn Sr O O O O O O Sr Sn Sn Sr O O O O O O Sr Sn Sn Sr O O O O O O Sr Sn Sn Sr O O O O O O Sr Sn Sn Sr O O O O O O Sr Sn Sn Sr O O O O O O Sr Sn Sn Sr O O O O O O Sr Sn Sn Sr O O O O O O Sr Sn Sn Sr O O O O O O Sr Sn Sn Sr O O O Al Ta C Ta Al Ta C Ta Al Ta C Ta Al Ta C Ta Al Ta C Ta Al Ta C Ta Al Ta C Ta Al Ta C Ta Al Ta C Ta Al Ta C Ta Al Ta C Ta Al Ta C Ta Al Ta C Ta Al Ta C Ta Al Ta C Ta Al Ta C Ta Al Ta C Ta Al Ta C Ta Al Ta C Ta Al Ta C Ta Al Ta C Ta Al Ta C Ta", "substrate_atoms": 140, "positions_from_the_learned_potential_A": [[-4.0, 8.01, 6.72], [-4.0, 4.11, 6.72], [-6.05, 2.02, 7.3], [-2.85, 6.06, 7.64], [-5.61, 3.99, 7.81], [-5.61, 0.05, 7.81], [-2.89, 2.02, 7.44], [-0.29, 6.06, 7.9], [-1.68, 0.22, 8.86], [-1.67, 3.82, 8.86], [-4.6, 0.26, 9.53], [-4.6, 3.78, 9.53], [-2.98, 6.06, 10.17], [-0.2, 2.02, 10.62], [-2.86, 4.04, 10.57], [-2.86, 8.08, 10.57], [-5.59, 6.06, 10.62], [-2.74, 2.02, 10.96], [-1.24, 7.8, 11.83], [-1.24, 4.32, 11.83], [-4.1, 7.8, 12.2], [-4.1, 4.32, 12.2], [-5.65, 2.02, 13.06], [-2.71, 6.06, 13.41], [-5.72, 4.04, 13.44], [-5.72, 0.0, 13.44], [-3.01, 2.02, 13.47], [-0.07, 6.06, 13.82], [-1.62, 0.28, 14.69], [-1.62, 3.76, 14.69], [-4.47, 0.28, 15.06], [-4.47, 3.76, 15.06], [-2.93, 6.06, 15.92], [-0.15, 2.02, 16.27], [-2.86, 4.04, 16.3], [-2.86, 0.0, 16.3], [-5.57, 6.06, 16.33], [-2.79, 2.02, 16.68], [-1.24, 7.8, 17.54], [-1.24, 4.32, 17.54], [-4.1, 7.8, 17.92], [-4.1, 4.32, 17.92], [-5.65, 2.02, 18.78], [-2.71, 6.06, 19.13], [-5.72, 4.04, 19.16], [-5.72, 0.0, 19.16], [-3.01, 2.02, 19.19], [-0.07, 6.06, 19.54], [-1.62, 0.28, 20.4], [-1.62, 3.76, 20.4], [-4.52, 0.26, 20.82], [-4.52, 3.79, 20.84], [-2.99, 6.06, 21.69], [-0.16, 2.01, 21.86], [-2.87, 4.05, 22.01], [-2.89, 8.07, 21.99], [-5.63, 6.13, 22.03], [-2.79, 2.02, 22.29], [-1.36, 7.71, 23.4], [-1.29, 4.41, 23.34], [-4.2, 7.89, 23.67], [-4.07, 4.26, 23.73], [-5.61, 2.1, 24.58], [-2.78, 6.12, 24.7], [-5.67, 4.11, 25.04], [-5.66, 0.11, 25.33], [-2.95, 1.84, 24.65], [-1.56, 5.21, 26.73], [-2.41, 0.03, 26.62], [-3.42, 2.91, 26.74], [-9.72, 8.01, 6.72], [-9.72, 4.11, 6.72], [-0.33, 2.02, 7.3], [-8.57, 6.06, 7.64], [-11.33, 3.99, 7.81], [-11.33, 0.05, 7.81], [-8.61, 2.02, 7.44], [-6.01, 6.06, 7.9], [-7.39, 0.22, 8.86], [-7.39, 3.82, 8.86], [-10.32, 0.26, 9.53], [-10.31, 3.78, 9.53], [-8.7, 6.06, 10.17], [-5.92, 2.02, 10.62], [-8.58, 4.04, 10.57], [-8.58, 8.08, 10.57], [-11.3, 6.06, 10.62], [-8.46, 2.02, 10.96], [-6.96, 7.8, 11.83], [-6.96, 4.32, 11.83], [-9.82, 7.8, 12.2], [-9.82, 4.32, 12.2], [-11.37, 2.02, 13.06], [-8.43, 6.06, 13.41], [0.0, 4.04, 13.44], [0.0, 0.0, 13.44], [-8.73, 2.02, 13.47], [-5.79, 6.06, 13.82], [-7.33, 0.28, 14.69], [-7.33, 3.76, 14.69], [-10.19, 0.28, 15.06], [-10.19, 3.76, 15.06], [-8.65, 6.06, 15.92], [-5.87, 2.02, 16.27], [-8.58, 4.04, 16.3], [-8.58, 0.0, 16.3], [-11.29, 6.06, 16.33], [-8.51, 2.02, 16.68], [-6.96, 7.8, 17.54], [-6.96, 4.32, 17.54], [-9.82, 7.8, 17.92], [-9.82, 4.32, 17.92], [-11.37, 2.02, 18.78], [-8.43, 6.06, 19.13], [0.0, 4.04, 19.16], [0.0, 0.0, 19.16], [-8.73, 2.02, 19.19], [-5.79, 6.06, 19.54], [-7.33, 0.28, 20.4], [-7.33, 3.76, 20.4], [-10.21, 0.23, 20.81], [-10.21, 3.81, 20.82], [-8.6, 6.07, 21.76], [-5.82, 1.99, 22.06], [-8.56, 4.03, 22.01], [-8.57, 0.02, 21.99], [-11.31, 6.06, 21.99], [-8.5, 2.03, 22.34], [-7.05, 7.92, 23.45], [-6.98, 4.32, 23.4], [-9.91, 7.87, 23.62], [-9.81, 4.26, 23.66], [-0.28, 1.95, 24.32], [-8.4, 6.15, 24.57], [-11.39, 3.88, 24.86], [-0.01, 0.03, 24.96], [-8.45, 1.8, 24.74], [-8.14, 4.9, 26.57], [-9.01, 7.84, 26.51], [-9.91, 2.65, 26.53], [-7.65, 6.61, 39.36], [-6.26, 5.4, 37.16], [-8.0, 4.93, 35.92], [-7.65, 6.65, 34.68], [-6.28, 5.45, 32.48], [-7.62, 6.66, 30.3], [-7.98, 4.92, 29.13], [-6.33, 5.34, 27.67], [-5.57, 0.73, 39.36], [-4.18, 7.61, 37.16], [-5.92, 7.13, 35.92], [-5.57, 0.77, 34.68], [-4.2, 7.66, 32.48], [-5.57, 0.76, 30.25], [-5.95, 7.09, 28.99], [-4.2, 7.6, 27.77], [-6.61, 3.67, 39.36], [-5.22, 2.46, 37.16], [-6.96, 1.99, 35.92], [-6.61, 3.71, 34.68], [-5.24, 2.51, 32.48], [-6.6, 3.69, 30.28], [-6.98, 1.96, 29.05], [-5.23, 2.43, 27.81], [-2.45, 8.08, 39.36], [-1.06, 6.87, 37.16], [-2.8, 6.39, 35.92], [-2.46, 0.04, 34.68], [-1.08, 6.92, 32.48], [-2.44, 0.03, 30.27], [-2.77, 6.44, 29.02], [-1.0, 6.91, 27.76], [-3.49, 2.93, 39.36], [-2.1, 1.73, 37.16], [-3.84, 1.25, 35.92], [-3.49, 2.98, 34.68], [-2.12, 1.78, 32.48], [-3.49, 2.98, 30.27], [-3.85, 1.23, 29.03], [-2.06, 1.69, 27.91], [-4.53, 5.87, 39.36], [-3.14, 4.67, 37.16], [-4.88, 4.19, 35.92], [-4.53, 5.92, 34.68], [-3.16, 4.72, 32.48], [-4.55, 5.91, 30.22], [-4.95, 4.17, 29.02], [-3.16, 4.64, 27.89], [-10.77, 7.34, 39.36], [-9.38, 6.14, 37.16], [-11.12, 5.66, 35.92], [-10.77, 7.39, 34.68], [-9.4, 6.19, 32.48], [-10.8, 7.37, 30.29], [-11.09, 5.61, 29.02], [-9.33, 6.15, 27.84], [-0.37, 2.2, 39.36], [-10.42, 0.99, 37.16], [-0.72, 0.52, 35.92], [-0.38, 2.24, 34.68], [-10.44, 1.04, 32.48], [-0.38, 2.25, 30.29], [-0.64, 0.51, 29.08], [-10.32, 0.97, 27.79], [-1.41, 5.14, 39.36], [-0.02, 3.93, 37.16], [-1.76, 3.46, 35.92], [-1.42, 5.18, 34.68], [-0.04, 3.98, 32.48], [-1.41, 5.2, 30.26], [-1.69, 3.48, 29.04], [-11.39, 3.9, 27.73], [-8.69, 1.47, 39.36], [-7.3, 0.26, 37.16], [-9.04, 7.86, 35.92], [-8.69, 1.51, 34.68], [-7.32, 0.31, 32.48], [-8.67, 1.5, 30.32], [-9.03, 7.85, 29.13], [-7.33, 0.24, 27.77], [-9.73, 4.4, 39.36], [-8.34, 3.2, 37.16], [-10.08, 2.72, 35.92], [-9.73, 4.45, 34.68], [-8.36, 3.25, 32.48], [-9.75, 4.45, 30.3], [-10.06, 2.69, 29.13], [-8.37, 3.24, 27.85]], "relaxed_positions_A": [[-4.0, 8.01, 6.72], [-4.0, 4.11, 6.72], [-6.05, 2.02, 7.3], [-2.85, 6.06, 7.64], [-5.61, 3.99, 7.81], [-5.61, 0.05, 7.81], [-2.89, 2.02, 7.44], [-0.29, 6.06, 7.9], [-1.68, 0.22, 8.86], [-1.67, 3.82, 8.86], [-4.6, 0.26, 9.53], [-4.6, 3.78, 9.53], [-2.98, 6.06, 10.17], [-0.2, 2.02, 10.62], [-2.86, 4.04, 10.57], [-2.86, 8.08, 10.57], [-5.59, 6.06, 10.62], [-2.74, 2.02, 10.96], [-1.24, 7.8, 11.83], [-1.24, 4.32, 11.83], [-4.1, 7.8, 12.2], [-4.1, 4.32, 12.2], [-5.65, 2.02, 13.06], [-2.71, 6.06, 13.41], [-5.72, 4.04, 13.44], [-5.72, 0.0, 13.44], [-3.01, 2.02, 13.47], [-0.07, 6.06, 13.82], [-1.62, 0.28, 14.69], [-1.62, 3.76, 14.69], [-4.47, 0.28, 15.06], [-4.47, 3.76, 15.06], [-2.93, 6.06, 15.92], [-0.15, 2.02, 16.27], [-2.86, 4.04, 16.3], [-2.86, 0.0, 16.3], [-5.57, 6.06, 16.33], [-2.79, 2.02, 16.68], [-1.24, 7.8, 17.54], [-1.24, 4.32, 17.54], [-4.1, 7.8, 17.92], [-4.1, 4.32, 17.92], [-5.65, 2.02, 18.78], [-2.71, 6.06, 19.13], [-5.72, 4.04, 19.16], [-5.72, 0.0, 19.16], [-3.01, 2.02, 19.19], [-0.07, 6.06, 19.54], [-1.62, 0.28, 20.4], [-1.62, 3.76, 20.4], [-4.48, 0.28, 20.75], [-4.49, 3.75, 20.8], [-2.95, 6.05, 21.62], [-0.15, 2.01, 21.93], [-2.88, 4.05, 22.03], [-2.88, 8.06, 22.0], [-5.61, 6.17, 22.1], [-2.77, 2.03, 22.3], [-1.34, 7.72, 23.38], [-1.32, 4.39, 23.39], [-4.16, 7.87, 23.56], [-4.13, 4.34, 23.68], [-5.63, 2.09, 24.56], [-2.81, 6.16, 24.73], [-5.7, 4.09, 25.03], [-5.67, 0.21, 25.62], [-2.98, 1.83, 24.68], [-1.58, 5.35, 26.79], [-2.39, 0.12, 26.71], [-3.44, 3.07, 26.75], [-9.72, 8.01, 6.72], [-9.72, 4.11, 6.72], [-0.33, 2.02, 7.3], [-8.57, 6.06, 7.64], [-11.33, 3.99, 7.81], [-11.33, 0.05, 7.81], [-8.61, 2.02, 7.44], [-6.01, 6.06, 7.9], [-7.39, 0.22, 8.86], [-7.39, 3.82, 8.86], [-10.32, 0.26, 9.53], [-10.31, 3.78, 9.53], [-8.7, 6.06, 10.17], [-5.92, 2.02, 10.62], [-8.58, 4.04, 10.57], [-8.58, 8.08, 10.57], [-11.3, 6.06, 10.62], [-8.46, 2.02, 10.96], [-6.96, 7.8, 11.83], [-6.96, 4.32, 11.83], [-9.82, 7.8, 12.2], [-9.82, 4.32, 12.2], [-11.37, 2.02, 13.06], [-8.43, 6.06, 13.41], [0.0, 4.04, 13.44], [0.0, 0.0, 13.44], [-8.73, 2.02, 13.47], [-5.79, 6.06, 13.82], [-7.33, 0.28, 14.69], [-7.33, 3.76, 14.69], [-10.19, 0.28, 15.06], [-10.19, 3.76, 15.06], [-8.65, 6.06, 15.92], [-5.87, 2.02, 16.27], [-8.58, 4.04, 16.3], [-8.58, 0.0, 16.3], [-11.29, 6.06, 16.33], [-8.51, 2.02, 16.68], [-6.96, 7.8, 17.54], [-6.96, 4.32, 17.54], [-9.82, 7.8, 17.92], [-9.82, 4.32, 17.92], [-11.37, 2.02, 18.78], [-8.43, 6.06, 19.13], [0.0, 4.04, 19.16], [0.0, 0.0, 19.16], [-8.73, 2.02, 19.19], [-5.79, 6.06, 19.54], [-7.33, 0.28, 20.4], [-7.33, 3.76, 20.4], [-10.21, 0.27, 20.77], [-10.21, 3.77, 20.78], [-8.68, 6.05, 21.68], [-5.82, 1.94, 22.08], [-8.58, 4.03, 22.01], [-8.59, 0.0, 21.97], [-11.34, 6.04, 22.04], [-8.54, 2.03, 22.32], [-7.1, 7.89, 23.31], [-7.03, 4.34, 23.39], [-9.92, 7.86, 23.6], [-9.87, 4.3, 23.62], [-0.23, 1.94, 24.37], [-8.4, 6.18, 24.58], [-11.39, 3.87, 24.95], [0.01, 0.01, 24.98], [-8.41, 1.76, 24.72], [-8.11, 5.02, 26.63], [-9.07, 7.95, 26.56], [-9.79, 2.69, 26.56], [-7.65, 6.75, 39.45], [-6.26, 5.55, 37.25], [-8.0, 5.07, 36.01], [-7.65, 6.8, 34.77], [-6.28, 5.6, 32.57], [-7.63, 6.78, 30.38], [-7.98, 5.06, 29.2], [-6.32, 5.5, 27.77], [-5.57, 0.88, 39.45], [-4.18, 7.75, 37.25], [-5.92, 7.28, 36.01], [-5.57, 0.92, 34.77], [-4.2, 7.8, 32.57], [-5.57, 0.87, 30.34], [-5.95, 7.22, 29.08], [-4.16, 7.7, 27.89], [-6.61, 3.82, 39.45], [-5.22, 2.61, 37.25], [-6.96, 2.13, 36.01], [-6.61, 3.86, 34.77], [-5.24, 2.66, 32.57], [-6.59, 3.82, 30.36], [-7.0, 2.09, 29.12], [-5.23, 2.55, 27.94], [-2.45, 8.22, 39.45], [-1.06, 7.02, 37.25], [-2.8, 6.54, 36.01], [-2.45, 0.18, 34.77], [-1.08, 7.07, 32.57], [-2.45, 0.14, 30.34], [-2.73, 6.54, 29.1], [-0.96, 7.04, 27.81], [-3.49, 3.08, 39.45], [-2.1, 1.87, 37.25], [-3.84, 1.4, 36.01], [-3.49, 3.12, 34.77], [-2.12, 1.92, 32.57], [-3.51, 3.09, 30.36], [-3.85, 1.35, 29.11], [-2.09, 1.82, 28.0], [-4.53, 6.02, 39.45], [-3.14, 4.81, 37.25], [-4.88, 4.34, 36.01], [-4.53, 6.06, 34.77], [-3.16, 4.86, 32.57], [-4.56, 6.03, 30.33], [-4.94, 4.31, 29.09], [-3.15, 4.74, 27.98], [-10.77, 7.49, 39.45], [-9.38, 6.28, 37.25], [-11.12, 5.81, 36.01], [-10.77, 7.53, 34.77], [-9.4, 6.33, 32.57], [-10.78, 7.52, 30.38], [-11.09, 5.76, 29.12], [-9.35, 6.27, 27.9], [-0.37, 2.35, 39.45], [-10.42, 1.14, 37.25], [-0.72, 0.66, 36.01], [-0.37, 2.39, 34.77], [-10.44, 1.19, 32.57], [-0.38, 2.38, 30.37], [-0.65, 0.64, 29.14], [-10.33, 1.11, 27.87], [-1.41, 5.28, 39.45], [-0.02, 4.08, 37.25], [-1.76, 3.6, 36.01], [-1.41, 5.33, 34.77], [-0.04, 4.13, 32.57], [-1.4, 5.31, 30.33], [-1.7, 3.6, 29.11], [-11.4, 4.04, 27.87], [-8.69, 1.61, 39.45], [-7.3, 0.41, 37.25], [-9.04, 8.01, 36.01], [-8.69, 1.65, 34.77], [-7.32, 0.46, 32.57], [-8.68, 1.65, 30.4], [-9.05, 7.98, 29.19], [-7.36, 0.35, 27.9], [-9.73, 4.55, 39.45], [-8.34, 3.34, 37.25], [-10.08, 2.87, 36.01], [-9.73, 4.59, 34.77], [-8.36, 3.39, 32.57], [-9.74, 4.6, 30.39], [-10.05, 2.82, 29.17], [-8.38, 3.38, 27.91]], "largest_force_eV_per_A": 0.071}, "notes_on_the_results": {"warnings": ["The Fermi level has reached r²SCAN's own conduction band, whose carriers hold it back, so the barriers are less sure. The edges are read just behind the relaxed atoms.", "The joined cell has rearranged, moving an atom of O in SrSnO₃ by 2.9 Å, and another search could end elsewhere.", "The crystals have begun to react or mix, and the values include that. These atoms have lost at least half of their shortest bonds to their own crystal, and are bonded to the other: 1 Sn of SrSnO₃ (from O to Ta) and 5 O of SrSnO₃ (from Sn to Ta)."]}, "run_times": ["structure search with the learned potential PET-MAD and D3 (228 atoms): 1,119 s on 16 vCPUs (AMD EPYC).", "r²SCAN+rVV10 potentials and edges of a bulk crystal in our DFT code (20 atoms): 15 s on 16 vCPUs (AMD EPYC).", "HSE06 band edges of a bulk crystal in our DFT code (20 atoms): 12 s on 60 vCPUs (AMD EPYC).", "r²SCAN+rVV10 relaxation of a slab in our DFT code, 7 runs (88 to 228 atoms): 28 to 1,758 s each on 16 vCPUs (AMD EPYC, Intel Xeon).", "r²SCAN+rVV10 single point of a slab in our DFT code, 3 runs (228 atoms): 457 to 610 s each on 60 vCPUs (Intel Xeon).", "r²SCAN+rVV10 single point of a slab in our DFT code, 4 runs (88 to 140 atoms): 42 to 280 s each on 16 vCPUs (AMD EPYC, Intel Xeon)."]}